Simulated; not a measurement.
{"formula": "AcBrCl2", "space_group": "Pm", "property": "effective masses", "method": {"name": "r²SCAN+rVV10 without spin–orbit coupling or phonons, as the bare bands' conductivity masses, averaged over each edge's carriers at 300 K", "program": "The DFT code and BoltzTraP2 26.3.1"}, "notes": ["A carrier's mass is the harmonic mean over directions.", "The distance to the next band is the least at one k-point, among the states within 0.1 eV of the edge.", "Spin–orbit coupling on its heavy atoms can change the masses markedly.", "Coordinates of k are in the reciprocal axes of the conventional cell.", "The remaining notes are on the crystal's structure and ground state.", "The gap of a halide in r²SCAN+rVV10 is typically 25 to 35% too narrow, by our tests.", "With spin–orbit coupling a gap in r²SCAN+rVV10 is usually too narrow, so it needn't be nearer the real one than the gap without."], "caution": "Some of these results are doubtful; see the notes after them.", "structure": {"cell": {"a": 7.657, "b": 4.6, "c": 7.76, "beta": 118.53}, "sites": [["Ac", "1a", 0, 0, 0], ["Ac", "1b", 0.331, 0.5, 0.6649], ["Br", "1a", 0.0221, 0, 0.416], ["Br", "1a", 0.5833, 0, 0.6062], ["Cl", "1a", 0.3641, 0, 0.9382], ["Cl", "1b", 0.2642, 0.5, 0.2416], ["Cl", "1b", 0.7424, 0.5, 0.0154], ["Cl", "1b", 0.9809, 0.5, 0.7382]], "relaxed_in": "r²SCAN+rVV10", "starting_structure": "a guess, made by putting other elements into another crystal's structure, and relaxing or resizing it with learned potentials"}, "values": {"electron_mass_mₑ": 0.81, "electron_masses_by_direction_mₑ": {"at 6° from a": 0.75, "at 6° from the normal to the ab plane": 0.76, "along b": 0.95}, "electron_density_of_states_mass_mₑ": 0.79, "effective_density_of_conduction_states_at_300_K_per_cm3": 1.8e+19, "conduction_bottom_at": "Γ", "distance_to_the_next_conduction_band_eV": 0.56, "hole_mass_mₑ": 3.5, "hole_masses_by_direction_mₑ": {"along b": 2.4, "at 13° from the normal to the bc plane": 3.0, "at 13° from c": 10}, "hole_density_of_states_mass_mₑ": 5.2, "effective_density_of_valence_states_at_300_K_per_cm3": 3e+20, "valence_top_at": "zone-boundary point k = (0.5, 0, −0.5)", "distance_to_the_next_valence_band_eV": 0.0}, "ground_state": {"method": "r²SCAN+rVV10", "program": "dft", "energy_above_hull_meV_per_atom": 2, "magnetic_order": "none"}, "notes_on_the_results": {"on_the_method": {"known_error": "We have no test on bands as narrow as its holes', whose masses depend strongly on the functional, and whose real carriers often hop as small polarons, while in our tests the electrons' masses of 12 semiconductors were 8% off HSE06's."}}, "run_times": {"this_property": ["r²SCAN+rVV10 single point with band energies, 6 runs (8 atoms, 45 k-points): from 10 s (bands at 72 k-points) to 40 s (bands at 320 k-points) on 16 vCPUs (AMD EPYC), summing to 2.5 min.", "BoltzTraP2, band interpolation and Boltzmann transport (8 atoms, 5 bands, 668 irreducible k-points): 31 s on 4 vCPUs (AMD EPYC).", "Together these used 43 vCPU-minutes."]}}